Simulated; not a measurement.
{"series": "Adsorption of the hydrides of group 15 on bare monoclinic ZrO₂(-111), beyond DFT", "what_changes": "the element", "about": "These values are gathered from the members' own records, and the series may have further members that aren't given here. A pair of members is compared in the methods that have both. The methods disagree on it if two put it in opposite orders, each by more than any stated margin, and it's otherwise too close to tell if one is within that margin. Signs are counted likewise. A percentage is null where the mean size is within the margin. Agreement between methods doesn't show that they're right.", "quantities": [{"quantity": "adsorption energy, in eV", "methods_and_checks": ["Plane-wave PAW DFT, with one adsorbate in a periodic slab's cell. A learned potential proposed the poses, r²SCAN+rVV10 relaxed the best, and the other functionals took its lowest structure, which they relaxed again on metals and left as it was elsewhere, so another form may be lower in them. Each value is for the lowest structure found in which the adsorbate stays whole, counted from the clean slab and the free adsorbate, and is negative for binding. A member that reacted in every start, or in effect in its lowest structure, is missing. Reactions weren't searched for and no barrier was calculated, so a member with no remark on a lower product may be only metastable too. Members can also differ in their cell, as each one's coverage shows, and unlike surfaces in their slab's thickness and in how fully they're ended. The methods beyond DFT are single points on r²SCAN+rVV10's structures. The RPA takes the whole slab and PBEsol's orbitals, and rSE adds renormalised single excitations. A CCSD(T)-corrected value is RPA+rSE's on the slab, or failing that r²SCAN+rVV10's, plus CCSD(T)'s difference from it on a capped cluster."], "members": [{"member": "NH3", "note": "0.8 per nm²; N bonded to the surface's Zr at 2.38 Å, hydrogen-bonded; in RPA+rSE its class is unchecked against measurements", "RPA+rSE": -1.33, "RPA": -1.23, "r²SCAN+rVV10": -1.32, "rev-vdW-DF2": -1.21, "RPBE-D3": -1.13, "HSE06-D3": -1.3, "ωB97M-V": -1.34}, {"member": "PH3", "note": "0.8 per nm²; P bonded to the surface's Zr at 2.88 Å; in r²SCAN+rVV10 its class is unchecked against measurements; in RPA+rSE its class is unchecked against measurements", "RPA+rSE": -0.74, "RPA": -0.63, "r²SCAN+rVV10": -0.7, "rev-vdW-DF2": -0.63, "RPBE-D3": -0.59, "HSE06-D3": -0.82, "ωB97M-V": -0.71}], "agreement": {"margin": 0.05, "all methods": {"on_each_member's_sign": {"agree": 2, "disagree": 0}, "on_each_pair's_order": {"agree": 1, "disagree": 0}}, "RPA against RPA+rSE": {"on_each_member's_sign": {"agree": 2, "disagree": 0}, "on_each_pair's_order": {"agree": 1, "disagree": 0}, "mean_difference": 0.105, "mean_absolute_difference_as_percent_of_the_mean_size": 10.1, "mean_absolute_difference_in_changes_between_members_as_percent_of_their_mean_size": 1.7}, "r²SCAN+rVV10 against RPA+rSE": {"on_each_member's_sign": {"agree": 2, "disagree": 0}, "on_each_pair's_order": {"agree": 1, "disagree": 0}, "mean_difference": 0.025, "mean_absolute_difference_as_percent_of_the_mean_size": 2.4, "mean_absolute_difference_in_changes_between_members_as_percent_of_their_mean_size": 5.1}, "rev-vdW-DF2 against RPA+rSE": {"on_each_member's_sign": {"agree": 2, "disagree": 0}, "on_each_pair's_order": {"agree": 1, "disagree": 0}, "mean_difference": 0.115, "mean_absolute_difference_as_percent_of_the_mean_size": 11.1, "mean_absolute_difference_in_changes_between_members_as_percent_of_their_mean_size": 1.7}, "RPBE-D3 against RPA+rSE": {"on_each_member's_sign": {"agree": 2, "disagree": 0}, "on_each_pair's_order": {"agree": 1, "disagree": 0}, "mean_difference": 0.175, "mean_absolute_difference_as_percent_of_the_mean_size": 16.9, "mean_absolute_difference_in_changes_between_members_as_percent_of_their_mean_size": 8.5}, "HSE06-D3 against RPA+rSE": {"on_each_member's_sign": {"agree": 2, "disagree": 0}, "on_each_pair's_order": {"agree": 1, "disagree": 0}, "mean_difference": -0.025, "mean_absolute_difference_as_percent_of_the_mean_size": 5.3, "mean_absolute_difference_in_changes_between_members_as_percent_of_their_mean_size": 18.6}, "ωB97M-V against RPA+rSE": {"on_each_member's_sign": {"agree": 2, "disagree": 0}, "on_each_pair's_order": {"agree": 1, "disagree": 0}, "mean_difference": 0.01, "mean_absolute_difference_as_percent_of_the_mean_size": 1.9, "mean_absolute_difference_in_changes_between_members_as_percent_of_their_mean_size": 6.8}}}]}